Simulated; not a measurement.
{"formula": "Y6AgSi2S14", "space_group": "P1", "property": "effective masses", "method": {"name": "r²SCAN without spin–orbit coupling or phonons, as the bare bands' conductivity masses, averaged over each edge's carriers at 300 K", "program": "The DFT code and BoltzTraP2 26.3.1"}, "notes": ["A carrier's mass is the harmonic mean over directions.", "The distance to the next band is the least at one k-point, among the states within 0.1 eV of the edge.", "The moments are held in their order, which a real crystal may have lost at 300 K. Another order, even of nearly the same energy, can halve or double a heavy mass.", "The remaining notes are on the crystal's structure and ground state.", "r²SCAN can choose the wrong magnetic order, or give one to a crystal that really has none."], "caution": "Some of these results are doubtful; see the notes after them.", "structure": {"cell": {"a": 5.661, "b": 9.808, "c": 9.915, "alpha": 60.73, "beta": 89.61, "gamma": 89.96}, "sites": [["Ag", "1a", 0, 0, 0], ["Y", "1a", 0.2219, 0.2331, 0.6389], ["Y", "1a", 0.224, 0.125, 0.23], ["Y", "1a", 0.2253, 0.6437, 0.1308], ["Y", "1a", 0.7217, 0.7694, 0.3637], ["Y", "1a", 0.7229, 0.8758, 0.7731], ["Y", "1a", 0.7258, 0.3546, 0.8724], ["Si", "1a", 0.1326, 0.6682, 0.6684], ["Si", "1a", 0.638, 0.3315, 0.3329], ["S", "1a", 0.0081, 0.3348, 0.331], ["S", "1a", 0.2379, 0.2541, 0.9099], ["S", "1a", 0.2402, 0.9118, 0.8369], ["S", "1a", 0.2552, 0.8296, 0.2689], ["S", "1a", 0.4871, 0.1053, 0.4746], ["S", "1a", 0.4869, 0.4801, 0.4108], ["S", "1a", 0.4907, 0.4133, 0.1084], ["S", "1a", 0.503, 0.6651, 0.6724], ["S", "1a", 0.7434, 0.1711, 0.7322], ["S", "1a", 0.7585, 0.0917, 0.1609], ["S", "1a", 0.7586, 0.7476, 0.0963], ["S", "1a", 0.9831, 0.587, 0.8928], ["S", "1a", 0.9835, 0.8942, 0.5266], ["S", "1a", 0.9842, 0.5216, 0.5878]], "relaxed_in": "r²SCAN", "starting_structure": "a guess, made by putting other elements into another crystal's structure, and relaxing or resizing it with learned potentials"}, "values": {"electron_mass_mₑ": 13, "electron_masses_by_direction_mₑ": {"at 2° from the normal to the bc plane": 7.3, "at 13° from b": 13, "at 14° from the normal to the ab plane": 40}, "electron_density_of_states_mass_mₑ": 6.5, "effective_density_of_conduction_states_at_300_K_per_cm3": 4.1e+20, "distance_to_the_next_conduction_band_of_its_spin_eV": 1.7, "hole_mass_mₑ": 3.8, "hole_masses_by_direction_mₑ": {"at 22° from the normal to the ab plane": 2.3, "at 8° from [1−10]": 3.5, "at 30° from [11−1]": 14}, "hole_density_of_states_mass_mₑ": 4.5, "effective_density_of_valence_states_at_300_K_per_cm3": 2.4e+20, "distance_to_the_next_valence_band_of_its_spin_eV": 0.01}, "ground_state": {"method": "r²SCAN", "program": "dft", "energy_above_hull_meV_per_atom": 20, "magnetic_order": "antiferromagnetic"}, "notes_on_the_results": {"notes": ["The gap of these bands, 0.24 eV, is well under HSE06's, 0.75, so their edges may be other states than the real ones, or have other shapes.", "The magnetic cell is twice as large as the crystal's primitive cell. That folds the bands, so the next band can be the same one, brought from another wavevector.", "The remaining notes are on the crystal's structure and ground state.", "The crystal's relaxation began in space group P3 with 23 atoms in the primitive cell, and didn't keep that symmetry.", "In r²SCAN, a gap as narrow as this crystal's is often half the real one, or less."], "on_the_method": {"known_error": "We have no test on magnets or on bands as narrow as its electrons' and holes', whose masses depend strongly on the functional, and whose real carriers often hop as small polarons."}}, "run_times": {"this_property": ["r²SCAN single point with band energies, 7 runs (46 atoms, 48 k-points, spin-polarised): from 90 s (bands at 31 k-points) to 8.3 min (bands at 270 k-points) on 16 vCPUs (AMD EPYC), summing to 41 min.", "BoltzTraP2, band interpolation and Boltzmann transport (46 atoms, 8 bands, 514 irreducible k-points): 3 s on 4 vCPUs (AMD EPYC).", "Together these used 11 vCPU-hours."]}}